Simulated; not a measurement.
{"reaction": "SnCl4 + HBr → SnBrCl3 + HCl", "what": "Protolysis in the gas: the Br of HBr takes the place of Cl on Sn, and that leaves with its H.", "about": "One reaction of two uncharged molecules in the gas. The first is a precursor for atomic layer or chemical vapour deposition, a fragment of one or the product of its earlier exchanges, and the other a co-reactant, etchant, by-product or radical that it may meet. Such reactions run where doses overlap, and are only analogues of those on a surface. The reaction was listed by rule, so the same pair may react faster in another way, and its molecules may never have been made. Each is taken as a monomer, though some, such as BH3 and many of Al's, dimerise. Formulas show which atoms are joined, and no multiple bonds.", "method": {"program": "PySCF 2.15.1, in Gaussian basis sets with density fitting. Elements beyond Kr have scalar-relativistic core potentials, and lighter ones no relativity.", "search": "The learned potential OrbMol-v2 searched each molecule's shapes, conformers and spins. It sought the path from random guesses with the bonds half made, and by drawing the free molecules together, and followed each saddle down on both sides. Isomers of one complex are taken to interconvert freely.", "structures": "The lowest few forms of each molecule and the lowest path's saddles were relaxed in ωB97X-D3(BJ), in def2-TZVP with def2-SVP on C and H. So were that path's intermediates, and the reactants' complex and the deepest one where the potential binds them by over 34 kJ/mol, in one whole spin. That functional also gave the harmonic vibrations (by finite differences), the dipoles, the Mayer bond orders and the Hirshfeld charges, whose free atoms are spherical, spin-restricted Hartree–Fock ones.", "energies": "Single points on those structures in def2-TZVPD, with no counterpoise correction. ωB97M-V is the main method, and each molecule has the spin that is lowest in it. Open shells are unrestricted, and so is a singlet saddle, pair's complex or molecule with a partly filled d shell, where ωB97X-D3(BJ) finds that lower. Those states were tested for stability only in that functional, from which the others start. The d⁰ molecules of Cr, Ru and Os were tested too, unless a doubt says otherwise, but are taken as open shells only where all four functionals prefer that by 8 kJ/mol or more, since exact exchange favours it. Other singlet molecules are restricted and untested. r²SCAN has no exact exchange, and usually puts barriers too low. Spin–orbit coupling is left out, but for the levels of free O, OH and halogen atoms, which are from separate first-order PBE0 runs in our DFT code.", "CCSD(T)": "On restricted Hartree–Fock orbitals with a frozen core, in def2-TZVPP, plus MP2's change on going to def2-QZVPP. It isn't extrapolated to a complete basis. Transition metals' outer s and p shells, and the d shells of Ga to Br and In to I, are correlated in these valence bases with no counterpoise correction, which overbinds their saddles and complexes (by up to 26 kJ/mol, or 39%, in a few tests in MP2).", "thermal_terms": "Ideal gases at 1 bar, of rigid rotors with unscaled harmonic vibrations, each in one conformer. The entropy of modes under about 100 cm⁻¹ is damped by Grimme's formula. All the methods share these terms.", "rates": "Transition-state theory from the free reactants over each saddle, with Eckart's tunnelling. That is in series with their meeting, as hard spheres 5 Å across, and with the products' parting, by detailed balance with such a meeting (or for a single product, with its falling apart at kT/h). They're forward rates, in the limit of high pressure, with any complex in a steady state. An error of 10 kJ/mol changes one eightfold at 300 °C. The shared entropies' error can be tenfold too, and isn't in the spread."}, "known_errors": ["Against measurements on small molecules, ωB97M-V missed three of our five marks. Its reaction enthalpies are off by 7 kJ/mol on average (8%) in 27 cases with no transition metal, which passed, and by 20 (24%) in 14 with one, which missed. Its 16 rates of abstraction are off threefold on average, which passed. Its 12 other rates are off twentyfold, and their changes between like cases by 106%, which missed. The worst are its only two of transition metals: Ti(NMe2)4 with NH3 is ten million times too slow, for no known reason, and Fe(CO)4 with H2, which changes spin, 20,000 times too fast. Its 20 activation energies are off by 7 kJ/mol (42%), which missed. In that order CCSD(T), which lacks that Ti case, is off by 6%, 16%, elevenfold, eightfold and 21%. Four more cases have no calculated rate. Nearly all the rates are of silanes and germanes, and none is of Mo, W, Ru, Rh or Ir, nor of an exchange between centres, a silylation, an addition to an oxo or a transfer of O.", "In 47 random cases with a rate, most of them small, a separate search from other random starts gave one over ten times higher in 1 (2%), by 300,000 times, and over ten times lower in 2.", "DFT refines only the potential's lowest saddle for a stage, unless that fails. "], "molecules": {"SnCl4": {"spin": "singlet", "reacting_bonds": ["Sn–Cl 2.28 Å, order 1.04"], "charges_e": ["Sn +0.56"], "dipole_D": 0.02, "symmetry_number": 12}, "HBr": {"spin": "singlet", "reacting_bonds": ["H–Br 1.42 Å, order 0.99"], "dipole_D": 0.95, "symmetry_number": 1}, "SnBrCl3": {"spin": "singlet", "reacting_bonds": ["Sn–Br 2.41 Å, order 1.06"], "charges_e": ["Sn +0.53"], "dipole_D": 0.54, "symmetry_number": 3}, "HCl": {"spin": "singlet", "reacting_bonds": ["H–Cl 1.28 Å, order 0.99"], "dipole_D": 1.26, "symmetry_number": 1}}, "reaction_enthalpy_at_298_K_kJ_mol": {"ωB97M-V": -13.6, "PW6B95-D3(BJ)": -15.2, "PBE0-D3(BJ)": -15.6, "r²SCAN-D4": -13.5, "CCSD(T)": -14.8, "range": "2.1 kJ/mol, 14% of their mean size", "signs": "agree"}, "of_which_zero_point_kJ_mol": 0.7, "reaction_entropy_at_298_K_J_mol_K": 9.4, "ωB97M-V_reaction_free_energy_at_1_bar_kJ_mol": {"100 °C": -17.0, "200 °C": -17.7, "300 °C": -18.4, "400 °C": -19.1}, "paths": [{"whole_spin": "singlet", "tries": 192, "path": "The lowest found. A lower one may exist.", "stages": [{"saddle_between": "the reactants' complex and the products' complex, by descents in DFT", "imaginary_mode_cm-1": "580i", "enthalpy_over_the_free_reactants_at_298_K_kJ_mol": {"ωB97M-V": 72.7, "PW6B95-D3(BJ)": 63.8, "PBE0-D3(BJ)": 52.5, "r²SCAN-D4": 46.5, "CCSD(T)": 73.7, "range": "27.2 kJ/mol, 44% of their mean size", "signs": "agree"}, "of_which_zero_point_kJ_mol": -2.4, "entropy_at_298_K_J_mol_K": -133.0, "parting": ["Sn–Cl 2.51 Å, order 0.62", "H–Br 1.73 Å, order 0.42"], "forming": ["Sn–Br 2.69 Å, order 0.64", "H–Cl 1.51 Å, order 0.51"], "charge_on_the_first_reactants_atoms_e": -0.01, "structure_Å": "Sn 0.00 0.00 0.00; Cl -0.32 2.49 0.05; Cl 2.13 -0.82 -0.09; Cl -0.31 0.02 2.29; Cl -1.75 -1.33 -0.61; Br 0.22 0.87 -2.54; H -0.09 2.15 -1.41"}]}], "rates": {"°C": [100, 200, 300, 400], "log10_rate_constant_cm3_per_molecule_and_s": {"ωB97M-V": [-23.5, -21.2, -19.7, -18.6], "PW6B95-D3(BJ)": [-22.2, -20.2, -18.9, -17.9], "PBE0-D3(BJ)": [-20.6, -19.0, -17.8, -17.0], "r²SCAN-D4": [-19.8, -18.3, -17.3, -16.5], "CCSD(T)": [-23.6, -21.3, -19.8, -18.7], "range": [3.8, 3.0, 2.5, 2.2]}, "ωB97M-V_log10_chance_per_collision": [-13.9, -11.7, -10.2, -9.2], "ωB97M-V_limited_at_300_°C_by": "a saddle", "ωB97M-V_tunnelling_factor_at_the_highest_saddle": [1.2, 1.1, 1.1, 1.1]}, "run_times": ["search over shapes, conformers and spins, with the learned potential OrbMol-v2, 4 runs (2 to 5 atoms): 10 to 20 s each on 4 vCPUs (AMD EPYC, Intel Xeon).", "ωB97X-D3(BJ) relaxations and vibrations, and single points in four functionals, in PySCF, 2 runs (5 atoms): 148 to 281 s each on 8 vCPUs (Intel Xeon).", "ωB97X-D3(BJ) relaxations and vibrations, and single points in four functionals, in PySCF, 2 runs (2 atoms): 8 to 10 s each on 4 vCPUs (AMD EPYC).", "search for a reaction's path, with the learned potential OrbMol-v2, 2 runs (7 atoms): 134 to 259 s each on 16 vCPUs (AMD EPYC).", "ωB97X-D3(BJ) saddle search and vibrations, and single points in four functionals, in PySCF (7 atoms): 1,950 s on 8 vCPUs (AMD EPYC).", "CCSD(T) in a triple-zeta basis, and MP2 in that and a quadruple-zeta one, in PySCF (7 atoms): 737 s on 16 vCPUs (AMD EPYC).", "CCSD(T) in a triple-zeta basis, and MP2 in that and a quadruple-zeta one, in PySCF, 2 runs (5 atoms): 290 to 334 s each on 8 vCPUs (AMD EPYC).", "CCSD(T) in a triple-zeta basis, and MP2 in that and a quadruple-zeta one, in PySCF, 2 runs (2 atoms): 4 to 6 s each on 4 vCPUs (AMD EPYC)."]}